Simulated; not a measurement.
{"series": "Adsorption of the compounds MH3 on Si₀.₅Ge₀.₅(100)-(2×1), with one H on each dimer atom", "what_changes": "the central atom M", "about": "These values are gathered from the members' own records, and the series may have further members that aren't given here. A pair of members is compared in the methods that have both. The methods disagree on it if two put it in opposite orders, each by more than any stated margin, and it's otherwise too close to tell if one is within that margin. Signs are counted likewise. A percentage is null where the mean size is within the margin. Agreement between methods doesn't show that they're right.", "quantities": [{"quantity": "adsorption energy, in eV", "methods_and_checks": ["Plane-wave PAW DFT, with one adsorbate in a periodic slab's cell. A learned potential proposed the poses, r²SCAN+rVV10 relaxed the best, and the other functionals took its lowest structure, which they relaxed again on metals and left as it was elsewhere, so another form may be lower in them. Each value is for the lowest structure found in which the adsorbate stays whole, counted from the clean slab and the free adsorbate, and is negative for binding. A member that reacted in every start, or in effect in its lowest structure, is missing. Reactions weren't searched for and no barrier was calculated, so a member with no remark on a lower product may be only metastable too. Members can also differ in their cell, as each one's coverage shows, and unlike surfaces in their slab's thickness and in how fully they're ended."], "members": [{"member": "BH3", "note": "0.8 per nm²; B bonded to the surface's H at 1.31 Å; counted from the monomer, though its vapour can be largely dimers; its class is unchecked against measurements", "r²SCAN+rVV10": -0.89, "rev-vdW-DF2": -0.84, "RPBE-D3": -0.81, "HSE06-D3": -0.95, "ωB97M-V": -0.71}, {"member": "PH3", "note": "0.8 per nm²; no bond to the surface; its class is unchecked against measurements", "r²SCAN+rVV10": -0.23, "rev-vdW-DF2": -0.22, "RPBE-D3": -0.2, "HSE06-D3": -0.34, "ωB97M-V": -0.31}, {"member": "AsH3", "note": "0.8 per nm²; no bond to the surface; its class is unchecked against measurements", "r²SCAN+rVV10": -0.2, "rev-vdW-DF2": -0.2, "RPBE-D3": -0.22, "HSE06-D3": -0.33, "ωB97M-V": -0.26}], "agreement": {"margin": 0.05, "all methods": {"on_each_member's_sign": {"agree": 3, "disagree": 0}, "on_each_pair's_order": {"agree": 2, "disagree": 0, "too_close_to_tell": 1}}, "rev-vdW-DF2 against r²SCAN+rVV10": {"on_each_member's_sign": {"agree": 3, "disagree": 0}, "on_each_pair's_order": {"agree": 2, "disagree": 0, "too_close_to_tell": 1}, "mean_difference": 0.02, "mean_absolute_difference_as_percent_of_the_mean_size": 4.5, "mean_absolute_difference_in_changes_between_members_as_percent_of_their_mean_size": 7.2}, "RPBE-D3 against r²SCAN+rVV10": {"on_each_member's_sign": {"agree": 3, "disagree": 0}, "on_each_pair's_order": {"agree": 2, "disagree": 0, "too_close_to_tell": 1}, "mean_difference": 0.03, "mean_absolute_difference_as_percent_of_the_mean_size": 9.8, "mean_absolute_difference_in_changes_between_members_as_percent_of_their_mean_size": 14.5}, "HSE06-D3 against r²SCAN+rVV10": {"on_each_member's_sign": {"agree": 3, "disagree": 0}, "on_each_pair's_order": {"agree": 2, "disagree": 0, "too_close_to_tell": 1}, "mean_difference": -0.1, "mean_absolute_difference_as_percent_of_the_mean_size": 22.7, "mean_absolute_difference_in_changes_between_members_as_percent_of_their_mean_size": 10.1}, "ωB97M-V against r²SCAN+rVV10": {"on_each_member's_sign": {"agree": 3, "disagree": 0}, "on_each_pair's_order": {"agree": 2, "disagree": 0, "too_close_to_tell": 1}, "mean_difference": 0.0133, "mean_absolute_difference_as_percent_of_the_mean_size": 24.2, "mean_absolute_difference_in_changes_between_members_as_percent_of_their_mean_size": 37.7}}}]}